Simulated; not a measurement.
{"material": "Pa-3 CuS₂(100) on Cmc2₁ SrBi₂Ta₂O₉(100)", "family": "metals on semiconductors and insulators", "design": {"substrate": "SrBi2Ta2O9", "film": "CuS2", "fit": 1}, "method": "One abrupt interface between two stoichiometric slabs in vacuum, at 0 K, with the film strained to the substrate. Indices are on the axes of each space group's standard setting. Each crystal was relaxed beforehand in r²SCAN+rVV10 in VASP. The learned potential PET-MAD ranked its faces and endings, and with D3 chose the arrangement, and but for magnetic metals and some other magnets set the film's thinning and inner displacements and each slab's far face, which DFT holds as they are. r²SCAN+rVV10 in our DFT code (PAW, 480 eV, dipole correction) relaxed up to 6 Å on each side of the interface, and the same atoms of each slab alone, for up to three pairs of endings. The values are those of the pair with the highest work of separation less the cost of its two cuts, which is the potential's less what the bare slabs gain in DFT. That pair's bare substrate is then looked up in a table, made once beforehand, of the slabs that this library's calculations relaxed for the same cut of that face. The lowest in the same cell and on the same k-mesh is taken, unless one on another mesh, or in a smaller cell that tiles this one, is clearly lower. Any with more paired anions is passed over. The table's slab is run as it stands, in this cell and on this k-mesh, and here it's 0.05 J/m² lower than the search's own. So the work of separation, the substrate's bare levels and the dipole are that slab's. The bare film is the search's own, and may not be its lowest. The field that carries the joined cell's band edges to the interface is still fitted with the search's own slab. Band edges are those of the unstrained bulk crystals in HSE06, plus any spin–orbit shift, lined up by the atoms' potentials in each slab's middle, and followed to the interface along any field there. The spin–orbit shifts of SrBi₂Ta₂O₉ are HSE06's own, on that build. They're how far the whole zone's edges move, against the mean potential, when the coupling is turned on.", "check_against_measurements": {"summary": "The barriers were compared with published measurements on 249 pairs, whatever face was measured and with a pair's two barriers related by its measured gap, and were 0.45 eV off for electrons and 0.53 for holes (root mean square), with the largest misses on wide gaps. Their differences between two substrates under one metal beat predicting none, though for electrons only narrowly without the gaps of over 5 eV, but those between two metals on one substrate didn't: they were 0.44 eV off against 0.38, though 70% of those measured at 0.2 eV or more had the right sign. The works were compared with those of 62 pairs, mostly from liquid drops on ceramics or glass and then raised by 28% (the median by which the solid metals' calculated surface energies exceed their liquids' measured surface tensions), and were 0.76 J/m² too high on average, most of all on nitrides, SiC and diamond, and their differences were worse than predicting none (1.04 against 0.54 J/m²). The dipole is unchecked. Where two metals' barriers were calculated to differ by 0.65 eV or more, the measured difference was typically a third of that, so a ranking of metals is the calculation's, and may not hold in real contacts. The 25 electron barriers that were calculated at 0.6 eV or less, with 1.5 eV or more for holes, were 0.5 eV too low on average. About a fifth of the library was added after this comparison: most of its magnets, ordered alloys and semimetals, every crystal of over 24 atoms, and those with Pr, Nd or a noble gas. Eleven electron barriers with those metals, seven of them Cr's, were then 0.77 eV off, or 0.43 without Cr on BN, which was 2.2 eV too low. Three more were stopped unfinished.", "properties": {"electron barrier": {"bar": "missed, with an error in a change of substrate of 0.63 eV, against a bar of 0.40 and 1.31 for predicting no change", "least_change_taken_as_resolved": "0.65 eV"}, "hole barrier": {"bar": "missed, with an error in a change of substrate of 0.80 eV, against a bar of 0.40 and 1.71 for predicting no change", "least_change_taken_as_resolved": "0.8 eV"}}, "failed": {"a barrier's change between two metals on one substrate": "an error of 0.44 eV, against a bar of 0.40 and 0.38 for predicting no change", "work of separation": "an error in a change of 1.04 J/m², against a bar of 0.45 and 0.54 for predicting no change"}}, "known_limit": "Against measurements of liquid metals on crystals with a gap, this method's works of separation did worse than predicting no change. They are those of ideal, clean faces, and can be many times the measured ones, above all on diamond, SiC and nitrides. Our DFT code often warns that a k-mesh, which is shifted off Γ, lacks the crystal's symmetry. For 107 bulk crystals with that warning, the HSE06 gaps were within 0.1 eV of VASP's. Its effect on the slabs is untested.", "warnings": ["Only those faces of SrBi₂Ta₂O₉ that have small cells were tried, so it may have one of lower energy.", "Nothing tests how far the two crystals would react in time, or whether this interface could be grown. Other faces, endings or oxygen contents can give very different values."], "caution": "Some of these results are doubtful; see the notes after them.", "substrate": {"formula": "SrBi2Ta2O9", "space_group": "Cmc2_1", "lattice_lengths_A": [24.755, 5.533, 5.518], "face": "(100)", "cells_in_the_ending": 1, "outer_planes_before_relaxing": "O₂, Bi₂ at 1.3 Å, O₂ at 2.3 Å (the cut goes through a plane of O₄, and leaves it partly filled, with O₂)", "on_the_relaxed_bare_face": "each element's outermost atom lies at a depth of 0.0 Å for O, 0.3 Å for Bi, 4.2 Å for Ta and 6.3 Å for Sr", "hse06_gap_eV": 3.74, "r2scan_rvv10_gap_without_spin_orbit_coupling_eV": 2.9, "spin_orbit_coupling_included": true, "bare_ionisation_energy_eV": 5.77, "bare_electron_affinity_eV": 2.03}, "film": {"formula": "CuS2", "space_group": "Pa-3", "lattice_lengths_A": [5.761, 5.761, 5.761], "face": "(100)", "cells_in_the_ending": 1, "outer_planes_before_relaxing": "S₂, Cu₂ at 0.6 Å, S₂ at 1.2 Å, S₂ at 2.9 Å", "on_the_relaxed_bare_face": "each element's outermost atom lies at a depth of 0.0 Å for S and 0.8 Å for Cu", "note": "The lattice lengths are the unstrained crystal's, and the bare levels the strained film's.", "bare_work_function_eV": 5.17}, "fit": "1 cell of CuS₂(100) on 1 of SrBi₂Ta₂O₉(100), with [001] along [001], in 30.5 Å² and 80 atoms; the film is strained by −4.0% and −4.2% in the plane and +6.2% along its normal", "values": {"electron_barrier_eV": 1.0, "hole_barrier_eV": 2.74, "work_of_separation_J_per_m2": null, "shortest_distance_across_A": 2.19, "interface_dipole_eV": 2.14}, "standard_errors": {}, "definitions": {"electron_barrier_eV": "The substrate's conduction edge less the Fermi level.", "hole_barrier_eV": "The Fermi level less the substrate's valence edge.", "work_of_separation_J_per_m2": "The energy to part the interface into two relaxed slabs, with the film still strained.", "shortest_distance_across_A": "The shortest distance between an atom of the substrate and one of the film.", "interface_dipole_eV": "How far joining raises the film's levels against the substrate's, from where a common vacuum level puts them."}, "search": ["SrBi₂Ta₂O₉ ends, before relaxing and in one cell of its face, in O₂, Bi₂ at 1.3 Å, O₂ at 2.3 Å (the cut goes through a plane of O₄, and leaves it partly filled, with O₂)", "CuS₂ ends, before relaxing and in one cell of its face, in S₂, Cu₂ at 0.6 Å, S₂ at 1.2 Å, S₂ at 2.9 Å"], "other_endings": [], "bonding": "shortest distance across 2.19 Å (Cu–O, the film's atom first); contacts within 1.17 times their covalent radii and 0.7 Å of both atoms' shortest: Cu–O 6.6 per nm² at 2.19 Å", "structure": {"cell_A": [[5.518, 0.0, 0.0], [0.0, 5.533, 0.0], [0.0, 0.0, 50.4]], "symbols": "O O Bi Bi O O Ta Ta O O O O Sr Sr O O O O O O Ta Ta O O Bi Bi O O O O Bi Bi O O Ta Ta O O O O Sr Sr O O O O Ta Ta O O O O Bi Bi O O S S Cu Cu S S S S Cu Cu S S S S Cu Cu S S S S Cu Cu S S", "substrate_atoms": 56, "positions_from_the_learned_potential_A": [[1.39, 0.34, 6.83], [4.15, 5.21, 6.83], [5.3, 0.95, 7.94], [2.54, 4.6, 7.93], [2.87, 0.78, 9.24], [0.11, 4.76, 9.24], [2.83, 1.35, 11.04], [0.07, 4.18, 11.04], [4.29, 2.71, 10.98], [1.53, 2.82, 10.99], [1.44, 0.04, 11.5], [4.2, 5.49, 11.5], [2.79, 4.14, 13.12], [0.03, 1.39, 13.12], [0.13, 3.92, 13.12], [2.89, 1.61, 13.12], [4.17, 5.45, 14.83], [1.41, 0.08, 14.83], [1.6, 2.88, 15.22], [4.36, 2.65, 15.22], [0.07, 4.16, 15.22], [2.83, 1.37, 15.22], [0.15, 4.5, 17.07], [2.91, 1.03, 17.07], [2.55, 4.32, 18.06], [5.3, 1.22, 18.06], [1.3, 2.82, 19.27], [4.06, 2.71, 19.27], [4.06, 5.48, 19.34], [1.3, 0.05, 19.34], [5.3, 3.98, 20.55], [2.55, 1.55, 20.55], [2.91, 3.8, 21.55], [0.15, 1.73, 21.55], [2.83, 4.14, 23.39], [0.07, 1.39, 23.39], [4.36, 5.42, 23.39], [1.6, 0.12, 23.39], [1.41, 2.85, 23.78], [4.17, 2.68, 23.78], [2.79, 1.37, 25.5], [0.03, 4.16, 25.5], [0.13, 1.16, 25.5], [2.89, 4.38, 25.5], [4.19, 2.72, 27.11], [1.43, 2.81, 27.11], [0.1, 1.42, 27.57], [2.86, 4.12, 27.57], [1.54, 0.05, 27.65], [4.3, 5.48, 27.64], [0.04, 2.0, 29.37], [2.79, 3.54, 29.37], [3.35, 1.77, 30.65], [0.59, 3.78, 30.64], [4.31, 3.33, 31.67], [1.54, 2.22, 31.67], [4.38, 3.59, 43.57], [1.62, 1.97, 43.57], [3.73, 1.48, 42.76], [0.97, 4.08, 42.76], [3.16, 4.75, 42.44], [0.4, 0.81, 42.44], [0.37, 3.58, 40.47], [3.13, 1.98, 40.47], [0.96, 1.38, 39.93], [3.72, 4.18, 39.93], [1.55, 4.74, 39.3], [4.31, 0.82, 39.31], [4.3, 3.59, 37.46], [1.54, 1.97, 37.47], [3.72, 1.39, 36.87], [0.96, 4.16, 36.87], [3.13, 4.74, 36.3], [0.37, 0.82, 36.3], [0.43, 3.61, 34.4], [3.18, 1.94, 34.4], [1.02, 1.51, 33.61], [3.77, 4.05, 33.61], [1.61, 4.8, 33.24], [4.37, 0.75, 33.25]], "relaxed_positions_A": [[1.39, 0.34, 6.83], [4.15, 5.21, 6.83], [5.3, 0.95, 7.94], [2.54, 4.6, 7.93], [2.87, 0.78, 9.24], [0.11, 4.76, 9.24], [2.83, 1.35, 11.04], [0.07, 4.18, 11.04], [4.29, 2.71, 10.98], [1.53, 2.82, 10.99], [1.44, 0.04, 11.5], [4.2, 5.49, 11.5], [2.79, 4.14, 13.12], [0.03, 1.39, 13.12], [0.13, 3.92, 13.12], [2.89, 1.61, 13.12], [4.17, 5.45, 14.83], [1.41, 0.08, 14.83], [1.6, 2.88, 15.22], [4.36, 2.65, 15.22], [0.07, 4.16, 15.22], [2.83, 1.37, 15.22], [0.15, 4.5, 17.07], [2.91, 1.03, 17.07], [2.55, 4.32, 18.06], [5.3, 1.22, 18.06], [1.3, 2.82, 19.27], [4.06, 2.71, 19.27], [4.06, 5.48, 19.34], [1.3, 0.05, 19.34], [5.3, 3.98, 20.55], [2.55, 1.55, 20.55], [2.91, 3.8, 21.55], [0.15, 1.73, 21.55], [2.83, 4.14, 23.39], [0.07, 1.39, 23.39], [4.36, 5.42, 23.39], [1.6, 0.12, 23.39], [1.41, 2.85, 23.78], [4.17, 2.68, 23.78], [2.79, 1.37, 25.5], [0.03, 4.16, 25.5], [0.13, 1.16, 25.5], [2.89, 4.38, 25.5], [4.2, 2.73, 27.11], [1.44, 2.8, 27.11], [0.1, 1.42, 27.58], [2.86, 4.12, 27.57], [1.52, 0.04, 27.65], [4.28, 5.5, 27.65], [0.03, 2.01, 29.37], [2.79, 3.52, 29.37], [3.36, 1.76, 30.67], [0.6, 3.77, 30.66], [4.31, 3.34, 31.67], [1.55, 2.2, 31.68], [4.36, 3.58, 43.56], [1.6, 1.97, 43.57], [3.72, 1.47, 42.76], [0.96, 4.07, 42.76], [3.14, 4.75, 42.44], [0.38, 0.8, 42.43], [0.36, 3.57, 40.46], [3.12, 1.97, 40.47], [0.94, 1.37, 39.93], [3.7, 4.18, 39.92], [1.54, 4.73, 39.3], [4.3, 0.82, 39.31], [4.29, 3.58, 37.49], [1.53, 1.96, 37.49], [3.72, 1.39, 36.88], [0.96, 4.16, 36.88], [3.14, 4.73, 36.3], [0.38, 0.82, 36.3], [0.43, 3.59, 34.43], [3.19, 1.95, 34.43], [1.03, 1.48, 33.68], [3.79, 4.07, 33.68], [1.61, 4.79, 33.27], [4.37, 0.75, 33.27]], "largest_force_eV_per_A": 0.02}, "notes_on_the_results": {"warnings": ["SrBi₂Ta₂O₉'s bare levels, and so the dipole, are those of its partly filled plane, and may be far from a real surface's. So may the line-up, where the crystals hardly bond.", "Alone, the slab of SrBi₂Ta₂O₉ has rearranged, moving an atom of Bi by 2.6 Å. Its bare levels are that slab's, and the work is measured against it.", "The method joins the film to the table's slab again only where under 0.5 J/m² of work is left, so this joined cell is the search's own, and may not be the lowest. A lower one would have a higher work, and could have another line-up and dipole.", "The comparison with measurements had each search's own bare slabs and joined cell, so it doesn't test a work that is found this way.", "The comparison with measurements had no search of the whole zone, and took every spin–orbit shift from r²SCAN, so it doesn't test how the edges of SrBi₂Ta₂O₉ are found here."], "why_null": "Values of work_of_separation_J_per_m2 that aren't known to be sound are left out."}, "run_times": ["structure search with the learned potential PET-MAD and D3 (80 atoms): 294 s on 16 vCPUs (AMD EPYC).", "r²SCAN+rVV10 potentials and edges of a bulk crystal in our DFT code (28 atoms): 16 s on 16 vCPUs (AMD EPYC).", "HSE06 band edges of a bulk crystal in our DFT code (28 atoms): 33 s on 60 vCPUs (AMD EPYC).", "r²SCAN+rVV10 relaxation of a slab in our DFT code, 3 runs (24 to 80 atoms): 46 to 481 s each on 16 vCPUs (AMD EPYC).", "r²SCAN+rVV10 single point of a slab in our DFT code, 3 runs (24 to 80 atoms): 14 to 138 s each on 16 vCPUs (AMD EPYC).", "r²SCAN+rVV10 single point of the table's slab in our DFT code (56 atoms): 169 s on 16 vCPUs (Intel Xeon).", "HSE06 band edges of SrBi₂Ta₂O₉, at listed points and over the zone, in our DFT code (28 atoms): 77 s on 16 vCPUs (AMD EPYC).", "HSE06 band edges of SrBi₂Ta₂O₉ over the zone, without and with spin–orbit coupling, each started from r²SCAN, in our DFT code (28 atoms): 733 s on 16 vCPUs (Intel Xeon)."]}